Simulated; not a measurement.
{"material": "Pnma LaLuO₃(001) on Ia-3d Y₃Al₅O₁₂(110)", "family": "junctions of semiconductors and insulators", "design": {"substrate": "Y3Al5O12", "film": "LaLuO3", "fit": 1}, "method": "One abrupt interface between two stoichiometric slabs in vacuum, at 0 K, with the film strained to the substrate. Indices are on the axes of each space group's standard setting. Each crystal was relaxed beforehand in r²SCAN+rVV10 in VASP. The learned potential PET-MAD ranked its faces and endings, and with D3 chose the arrangement, and but for magnetic metals and some other magnets set the film's thinning and inner displacements and each slab's far face, which DFT holds as they are. r²SCAN+rVV10 in our DFT code (PAW, 480 eV, dipole correction) relaxed up to 6 Å on each side of the interface, and the same atoms of each slab alone, for up to three pairs of endings. The values are those of the pair with the highest work of separation less the cost of its two cuts, which is the potential's less what the bare slabs gain in DFT. That pair's bare substrate is then looked up in a table, made once beforehand, of the slabs that this library's calculations relaxed for the same cut of that face. The lowest in the same cell and on the same k-mesh is taken, unless one on another mesh, or in a smaller cell that tiles this one, is clearly lower. Any with more paired anions is passed over. The table's slab is run as it stands, in this cell and on this k-mesh, and here it's 0.26 J/m² lower than the search's own. So the work of separation, the substrate's bare levels and the dipole are that slab's. The bare film is the search's own, and may not be its lowest. The field that carries the joined cell's band edges to the interface is still fitted with the search's own slab. Band edges are those of the unstrained bulk crystals in HSE06, plus any spin–orbit shift, lined up by the atoms' potentials in each slab's middle, and followed to the interface along any field there. The spin–orbit shifts of Y₃Al₅O₁₂ and LaLuO₃ are from r²SCAN in VASP.", "check_against_measurements": {"summary": "The valence offsets were compared with published measurements on 103 pairs, whatever face was measured, and the conduction offsets on 40, many of them derived from measured gaps. They were 0.91 and 0.93 eV off (root mean square). Half of the valence offsets were within 0.38 eV, but 19 missed by over 1 eV, and the worst by 3.9 eV. Sorted afterwards, those with a face that is said to be made neutral by a partly filled plane, or with a warning of a field, did no better than predicting no change, and those with a gap of over 6 eV were about 1.2 eV off. The work and the dipole are unchecked. About a fifth of the library was added after this comparison: most of its magnets, ordered alloys and semimetals, every crystal of over 24 atoms, and those with Pr, Nd or a noble gas.", "properties": {"valence offset": {"bar": "missed, with a mean error in a change of 0.92 eV, against a bar of 0.35 and 1.76 for predicting no change", "least_change_taken_as_resolved": "0.95 eV"}, "conduction offset": {"bar": "missed, with a mean error in a change of 0.70 eV, against a bar of 0.35 and 1.42 for predicting no change", "least_change_taken_as_resolved": "0.95 eV"}}}, "known_limit": "Where our DFT code holds a lanthanide's 4f shell in the core, it uses pslibrary's PAW files with an added f projector. That projector was set by agreement with VASP, so a repeat in VASP isn't wholly independent.", "warnings": ["The 4f electrons of Lu are held in the core, as for a trivalent atom, by pslibrary's PAW files with an added f projector that was set by agreement with VASP.", "Only those faces of Y₃Al₅O₁₂ that have small cells were tried, so it may have one of lower energy.", "Nothing tests how far the two crystals would react in time, or whether this interface could be grown. Other faces, endings or oxygen contents can give very different values."], "caution": "Some of these results are doubtful; see the notes after them.", "substrate": {"formula": "Y3Al5O12", "space_group": "Ia-3d", "lattice_lengths_A": [11.98, 11.98, 11.98], "face": "(110)", "cells_in_the_ending": 1, "outer_planes_before_relaxing": "O, YAl at 0.4 Å, O₃ at 1.0 Å, Y₂Al₂O₄ at 1.6 Å (the cut goes through a plane of O₄, and leaves it partly filled, with O)", "on_the_relaxed_bare_face": "each element's outermost atom lies at a depth of 0.0 Å for O, 0.6 Å for Y and 0.7 Å for Al", "hse06_gap_eV": 6.25, "r2scan_rvv10_gap_without_spin_orbit_coupling_eV": 5.06, "spin_orbit_coupling_included": true, "bare_ionisation_energy_eV": 7.45, "bare_electron_affinity_eV": 1.2}, "film": {"formula": "LaLuO3", "space_group": "Pnma", "lattice_lengths_A": null, "face": "(001)", "cells_in_the_ending": 1, "outer_planes_before_relaxing": "O₂, O at 0.5 Å, La₂Lu₂ at 1.1 Å, O at 1.8 Å", "on_the_relaxed_bare_face": "each element's outermost atom lies at a depth of 0.0 Å for O, 0.6 Å for La and 0.9 Å for Lu", "note": "The lattice lengths are the unstrained crystal's, and the bare levels the strained film's.", "hse06_gap_eV": 6.49, "r2scan_rvv10_gap_without_spin_orbit_coupling_eV": 5.11, "spin_orbit_coupling_included": true, "bare_ionisation_energy_eV": 6.17, "bare_electron_affinity_eV": -0.32}, "fit": null, "values": {"valence_offset_eV": 0.71, "conduction_offset_eV": 0.95, "work_of_separation_J_per_m2": 2.34, "shortest_distance_across_A": 1.75, "interface_dipole_eV": -0.57, "alignment": "staggered (type II), with the lower conduction edge in Y₃Al₅O₁₂ and the higher valence edge in LaLuO₃"}, "standard_errors": {}, "definitions": {"valence_offset_eV": "The film's valence edge less the substrate's.", "conduction_offset_eV": "The film's conduction edge less the substrate's.", "work_of_separation_J_per_m2": "The energy to part the interface into two relaxed slabs, with the film still strained.", "shortest_distance_across_A": "The shortest distance between an atom of the substrate and one of the film.", "interface_dipole_eV": "How far joining raises the film's levels against the substrate's, from where a common vacuum level puts them."}, "search": ["the learned potential PET-MAD, with D3's dispersion, relaxed 32 placings, and has a work of separation of 2.65 J/m² for this one, against its own bare slabs", "Y₃Al₅O₁₂ ends, before relaxing and in one cell of its face, in O, YAl at 0.4 Å, O₃ at 1.0 Å, Y₂Al₂O₄ at 1.6 Å (the cut goes through a plane of O₄, and leaves it partly filled, with O)", "LaLuO₃ ends, before relaxing and in one cell of its face, in O₂, O at 0.5 Å, La₂Lu₂ at 1.1 Å, O at 1.8 Å"], "other_endings": [], "bonding": "shortest distance across 1.75 Å (O–Al, the film's atom first); contacts within 1.17 times their covalent radii and 0.7 Å of both atoms' shortest: O–Al 3.0 per nm² at 1.75–1.78 Å, Lu–O 6.9 per nm² at 2.08–2.75 Å, O–Y 3.9 per nm² at 2.15–2.35 Å, La–O 3.0 per nm² at 2.43–2.97 Å", "structure": {"cell_A": [[10.375, 0.0, 0.0], [-3.458, 9.782, 0.0], [0.0, 0.0, 56.0]], "symbols": "O Y Al O O O Y Y Al Al O O O O O O O O Al Al Al Al O O O O O O O O Y Y Al Al O O O O Y Y Al Al O O O O Y Y Al Al O O O O O O O O Al Al Al Al O O O O O O O O Y Y Al Al O O O O Y Y Al Al O O O O Y Y Al Al O O O O O O O O Al Al Al Al O O O O O O O O Y Y Al Al O O O O Y Y Al Al O O O O Y Y Al Al O O O O O O O O Al Al Al Al O O O O O O O O Y Y Al Al O O O O Y Y Al Al O O O O Y Y Al Al O O O O O O O O Al Al Al Al O O O O O O O O Y Y Al Al O O O Y Al O O O O La Lu Lu La O O O O O O La Lu Lu La O O O O O O La Lu Lu La O O O O O O La Lu Lu La O O O O O O La Lu Lu La O O O O O O La Lu Lu La O O O O O O La Lu Lu La O O O O O O La Lu Lu La O O O O O O La Lu Lu La O O O O O O La Lu Lu La O O O O O O La Lu Lu La O O O O O O La Lu Lu La O O O O O O La Lu Lu La O O O O O O La Lu Lu La O O O", "substrate_atoms": 200, "positions_from_the_learned_potential_A": [[2.89, 2.3, 7.48], [6.27, 4.74, 7.84], [4.39, 2.21, 8.25], [6.03, 1.92, 7.58], [2.37, 5.06, 8.26], [-0.4, 4.88, 8.19], [1.13, 3.18, 8.35], [0.95, 6.58, 8.68], [4.17, 7.96, 8.88], [7.53, 1.71, 8.57], [9.15, 1.07, 8.48], [2.61, 8.51, 8.59], [7.46, 6.0, 8.93], [4.8, 3.78, 9.01], [4.73, 6.34, 8.82], [7.62, 3.45, 9.02], [0.26, 8.62, 9.55], [1.24, 1.22, 9.56], [10.16, 0.24, 9.77], [-1.57, 4.86, 9.61], [3.47, 4.93, 9.69], [1.76, 9.61, 9.81], [6.73, 1.01, 10.03], [5.3, 8.72, 9.94], [2.34, 3.56, 10.38], [-0.52, 6.25, 10.44], [-0.54, 3.62, 10.57], [2.37, 6.26, 10.54], [-2.57, 8.49, 10.63], [4.19, 1.4, 10.04], [6.21, 6.73, 10.67], [6.19, 3.14, 10.83], [2.49, 1.82, 10.6], [-0.86, 7.96, 10.7], [4.67, 4.9, 11.25], [7.5, 4.93, 11.28], [2.14, 9.02, 11.5], [9.82, 0.8, 11.48], [0.88, 4.87, 11.79], [7.76, 0.02, 11.92], [2.6, 7.35, 11.89], [9.49, 2.49, 11.84], [4.29, 7.56, 12.3], [7.8, 2.3, 12.31], [-0.49, 8.42, 12.42], [2.28, 1.38, 12.33], [4.28, 0.58, 12.93], [-2.61, 9.16, 12.85], [7.79, 5.51, 12.9], [4.31, 4.3, 12.86], [5.27, 2.79, 12.89], [6.8, 6.98, 12.92], [0.14, 3.12, 13.12], [1.59, 6.66, 13.12], [-0.89, 5.78, 13.27], [2.62, 4.0, 13.27], [5.65, 9.19, 13.79], [6.45, 0.59, 13.79], [6.92, 2.45, 13.96], [1.73, 2.45, 13.96], [5.19, 7.34, 13.96], [-0.0, 7.34, 13.96], [4.72, 5.48, 14.12], [7.38, 4.3, 14.12], [0.89, 8.89, 14.64], [0.84, 0.89, 14.64], [3.32, 1.77, 14.79], [-1.59, 8.01, 14.79], [8.51, 2.06, 14.96], [3.6, 7.72, 14.96], [-0.86, 4.28, 15.01], [2.59, 5.5, 15.01], [2.59, 9.17, 15.01], [9.51, 0.61, 15.01], [0.47, 6.26, 15.48], [1.26, 3.52, 15.48], [6.08, 7.16, 15.64], [6.02, 2.62, 15.64], [2.59, -0.0, 16.07], [6.05, 4.89, 16.07], [7.78, 7.34, 16.07], [4.32, 2.45, 16.07], [8.18, 5.67, 16.5], [3.92, 4.11, 16.5], [9.21, 0.08, 16.67], [2.9, 9.7, 16.67], [4.32, 7.95, 17.13], [7.78, 1.83, 17.13], [0.86, 3.06, 17.13], [0.86, 6.72, 17.13], [2.57, 6.26, 17.19], [-0.84, 3.52, 17.19], [4.02, 1.28, 17.36], [-2.29, 8.51, 17.36], [1.17, 1.36, 17.5], [0.56, 8.42, 17.5], [7.05, 3.83, 18.02], [5.05, 5.95, 18.02], [3.46, 4.89, 18.19], [5.19, -0.0, 18.19], [0.0, 0.0, 18.19], [-1.73, 4.89, 18.19], [-0.14, 5.95, 18.36], [1.87, 3.83, 18.36], [5.75, 8.42, 18.88], [6.35, 1.36, 18.88], [2.9, 8.51, 19.02], [9.21, 1.28, 19.02], [4.35, 3.52, 19.19], [7.75, 6.26, 19.19], [2.59, 1.83, 19.25], [-0.86, 7.95, 19.25], [6.05, 6.72, 19.25], [6.05, 3.06, 19.25], [-2.29, 9.7, 19.71], [4.02, 0.08, 19.71], [-1.26, 4.11, 19.88], [2.99, 5.67, 19.88], [4.32, 9.78, 20.31], [0.86, 4.89, 20.31], [-0.86, 2.45, 20.31], [2.59, 7.34, 20.31], [0.84, 2.62, 20.74], [0.89, 7.16, 20.74], [6.45, 3.52, 20.91], [5.65, 6.26, 20.91], [7.78, 5.5, 21.37], [4.32, 4.28, 21.37], [4.32, 0.61, 21.37], [-2.59, 9.17, 21.37], [-1.59, 7.72, 21.43], [3.32, 2.06, 21.43], [3.6, 8.01, 21.59], [8.51, 1.77, 21.59], [6.02, 0.89, 21.74], [6.08, 8.89, 21.74], [2.2, 4.3, 22.26], [-0.47, 5.48, 22.26], [-0.0, 7.34, 22.43], [5.19, 7.34, 22.43], [1.73, 2.45, 22.43], [6.92, 2.45, 22.43], [1.26, 0.59, 22.59], [0.47, 9.19, 22.59], [7.8, 4.0, 23.12], [4.29, 5.79, 23.13], [6.78, 6.67, 23.27], [5.32, 3.13, 23.25], [1.61, 6.97, 23.44], [0.13, 2.8, 23.44], [2.6, 9.15, 23.45], [9.52, 0.62, 23.52], [-0.86, 4.27, 23.47], [2.59, 5.5, 23.49], [7.4, 1.38, 23.94], [4.72, 8.4, 23.95], [2.61, 2.27, 24.11], [-0.89, 7.53, 24.1], [6.03, 4.88, 24.56], [-0.87, 9.78, 24.5], [4.3, 2.49, 24.54], [-2.58, 7.34, 24.55], [4.7, 0.8, 24.86], [-2.92, 9.01, 25.04], [2.3, 4.97, 25.14], [-0.57, 4.86, 25.08], [0.92, 3.12, 25.64], [0.88, 6.7, 25.66], [4.33, 7.9, 25.59], [7.77, 1.86, 25.59], [9.47, 1.36, 25.76], [2.64, 8.42, 25.72], [7.43, 6.18, 25.83], [4.65, 3.59, 25.86], [4.6, 6.23, 26.03], [7.45, 3.53, 26.02], [0.15, 8.73, 26.53], [1.68, 1.04, 26.56], [0.16, 0.02, 26.75], [8.62, 4.92, 26.62], [3.39, 4.93, 26.8], [5.11, 0.07, 26.46], [6.72, 0.97, 26.72], [5.46, 8.66, 26.72], [2.4, 3.48, 27.31], [-0.71, 6.31, 27.24], [-0.45, 3.77, 27.31], [2.14, 6.12, 27.53], [-2.54, 8.47, 28.0], [4.38, 1.17, 27.71], [6.07, 6.6, 27.72], [5.94, 3.02, 27.84], [2.74, 1.84, 27.76], [-0.87, 7.96, 27.8], [4.59, 4.82, 28.34], [7.47, 5.0, 28.28], [-0.32, 0.98, 28.46], [4.51, 9.76, 28.32], [9.4, 2.68, 28.51], [7.78, 2.17, 28.84], [1.85, 0.67, 48.52], [1.56, 8.22, 48.51], [9.37, 0.61, 47.97], [4.03, 0.39, 47.82], [0.59, 6.51, 47.64], [-2.89, 8.97, 47.64], [0.37, 2.55, 47.93], [5.44, 2.39, 47.47], [2.43, 2.81, 46.63], [-0.07, 4.58, 46.62], [-2.62, 9.78, 45.76], [8.18, 2.14, 45.75], [3.77, 0.02, 45.56], [2.0, 4.86, 45.02], [2.22, 8.81, 44.89], [2.19, 1.48, 44.89], [-1.07, 7.86, 44.72], [0.62, 2.91, 44.21], [3.69, 2.54, 43.69], [6.18, 0.8, 43.7], [1.96, 0.14, 43.15], [1.05, 8.15, 43.13], [9.28, 0.48, 42.67], [4.11, 0.5, 42.11], [0.47, 6.36, 42.0], [-2.99, 8.8, 42.0], [0.29, 2.44, 41.89], [5.49, 2.46, 41.33], [2.43, 2.79, 40.86], [-0.12, 4.56, 40.88], [0.7, 0.35, 40.28], [8.52, 2.12, 40.26], [3.76, 0.01, 39.81], [2.01, 4.88, 39.25], [2.2, 8.8, 39.14], [2.2, 1.47, 39.14], [-1.08, 7.84, 39.03], [0.64, 2.93, 38.47], [3.69, 2.58, 37.99], [6.24, 0.81, 38.02], [1.96, 0.14, 37.43], [1.05, 8.15, 37.41], [9.28, 0.48, 36.95], [4.11, 0.5, 36.4], [0.47, 6.36, 36.28], [-2.99, 8.8, 36.28], [0.29, 2.44, 36.17], [5.49, 2.46, 35.61], [2.43, 2.79, 35.14], [-0.12, 4.56, 35.16], [0.66, 0.36, 34.58], [8.58, 2.1, 34.63], [0.25, 9.75, 34.15], [1.96, 4.83, 33.46], [2.14, 8.83, 33.48], [2.23, 1.36, 33.52], [-1.01, 7.69, 33.07], [0.55, 2.88, 33.04], [3.27, 2.87, 32.26], [6.12, 0.91, 32.55], [1.84, 0.05, 31.62], [1.17, 8.08, 31.78], [9.25, 0.56, 31.23], [4.11, 0.13, 30.31], [0.65, 5.51, 28.87], [7.09, 8.86, 30.34], [0.82, 2.29, 30.91], [5.43, 2.45, 30.06], [2.61, 1.95, 29.51], [-0.55, 3.78, 29.85], [5.31, 5.57, 48.52], [8.47, 3.33, 48.51], [2.45, 5.5, 47.97], [7.48, 5.28, 47.82], [7.5, 1.62, 47.64], [4.03, 4.07, 47.64], [3.83, 7.44, 47.93], [-1.48, 7.28, 47.47], [5.89, 7.7, 46.63], [3.39, 9.47, 46.62], [4.29, 4.89, 45.76], [1.26, 7.03, 45.75], [7.23, 4.91, 45.56], [5.46, 9.75, 45.02], [-1.24, 3.92, 44.89], [5.65, 6.37, 44.89], [5.85, 2.96, 44.72], [4.08, 7.8, 44.21], [7.15, 7.43, 43.69], [-0.74, 5.69, 43.7], [5.42, 5.03, 43.15], [7.97, 3.26, 43.13], [2.37, 5.38, 42.67], [7.57, 5.39, 42.11], [7.38, 1.47, 42.0], [3.93, 3.91, 42.0], [3.74, 7.33, 41.89], [-1.43, 7.35, 41.33], [5.89, 7.68, 40.86], [3.34, 9.46, 40.88], [4.16, 5.24, 40.28], [1.61, 7.01, 40.26], [7.22, 4.9, 39.81], [5.47, 9.77, 39.25], [-1.26, 3.91, 39.14], [5.66, 6.36, 39.14], [5.84, 2.94, 39.03], [4.1, 7.82, 38.47], [7.15, 7.47, 37.99], [-0.68, 5.71, 38.02], [5.42, 5.03, 37.43], [7.97, 3.26, 37.41], [2.37, 5.38, 36.95], [7.57, 5.39, 36.4], [7.38, 1.47, 36.28], [3.93, 3.91, 36.28], [3.74, 7.33, 36.17], [-1.43, 7.35, 35.61], [5.89, 7.68, 35.14], [3.34, 9.46, 35.16], [4.16, 5.16, 34.46], [1.67, 6.96, 34.57], [7.12, 4.94, 34.12], [8.9, 0.03, 33.61], [-1.37, 3.91, 33.52], [5.64, 6.39, 33.31], [5.54, 3.08, 33.3], [4.07, 7.85, 32.74], [7.19, 7.36, 31.89], [-0.87, 5.58, 32.26], [5.18, 5.12, 31.56], [7.64, 3.26, 31.95], [2.09, 5.13, 30.56], [7.71, 5.13, 30.69], [7.2, 1.51, 30.86], [3.87, 3.86, 30.31], [3.29, 7.24, 30.61], [-0.05, 7.75, 29.33], [5.37, 7.87, 29.42], [2.96, 9.43, 29.77]], "relaxed_positions_A": [[2.89, 2.3, 7.48], [6.27, 4.74, 7.84], [4.39, 2.21, 8.25], [6.03, 1.92, 7.58], [2.37, 5.06, 8.26], [-0.4, 4.88, 8.19], [1.13, 3.18, 8.35], [0.95, 6.58, 8.68], [4.17, 7.96, 8.88], [7.53, 1.71, 8.57], [9.15, 1.07, 8.48], [2.61, 8.51, 8.59], [7.46, 6.0, 8.93], [4.8, 3.78, 9.01], [4.73, 6.34, 8.82], [7.62, 3.45, 9.02], [0.26, 8.62, 9.55], [1.24, 1.22, 9.56], [10.16, 0.24, 9.77], [-1.57, 4.86, 9.61], [3.47, 4.93, 9.69], [1.76, 9.61, 9.81], [6.73, 1.01, 10.03], [5.3, 8.72, 9.94], [2.34, 3.56, 10.38], [-0.52, 6.25, 10.44], [-0.54, 3.62, 10.57], [2.37, 6.26, 10.54], [-2.57, 8.49, 10.63], [4.19, 1.4, 10.04], [6.21, 6.73, 10.67], [6.19, 3.14, 10.83], [2.49, 1.82, 10.6], [-0.86, 7.96, 10.7], [4.67, 4.9, 11.25], [7.5, 4.93, 11.28], [2.14, 9.02, 11.5], [9.82, 0.8, 11.48], [0.88, 4.87, 11.79], [7.76, 0.02, 11.92], [2.6, 7.35, 11.89], [9.49, 2.49, 11.84], [4.29, 7.56, 12.3], [7.8, 2.3, 12.31], [-0.49, 8.42, 12.42], [2.28, 1.38, 12.33], [4.28, 0.58, 12.93], [-2.61, 9.16, 12.85], [7.79, 5.51, 12.9], [4.31, 4.3, 12.86], [5.27, 2.79, 12.89], [6.8, 6.98, 12.92], [0.14, 3.12, 13.12], [1.59, 6.66, 13.12], [-0.89, 5.78, 13.27], [2.62, 4.0, 13.27], [5.65, 9.19, 13.79], [6.45, 0.59, 13.79], [6.92, 2.45, 13.96], [1.73, 2.45, 13.96], [5.19, 7.34, 13.96], [0.0, 7.34, 13.96], [4.72, 5.48, 14.12], [7.38, 4.3, 14.12], [0.89, 8.89, 14.64], [0.84, 0.89, 14.64], [3.32, 1.77, 14.79], [-1.59, 8.01, 14.79], [8.51, 2.06, 14.96], [3.6, 7.72, 14.96], [-0.86, 4.28, 15.01], [2.59, 5.5, 15.01], [2.59, 9.17, 15.01], [9.51, 0.61, 15.01], [0.47, 6.26, 15.48], [1.26, 3.52, 15.48], [6.08, 7.16, 15.64], [6.02, 2.62, 15.64], [2.59, 0.0, 16.07], [6.05, 4.89, 16.07], [7.78, 7.34, 16.07], [4.32, 2.45, 16.07], [8.18, 5.67, 16.5], [3.92, 4.11, 16.5], [9.21, 0.08, 16.67], [2.9, 9.7, 16.67], [4.32, 7.95, 17.13], [7.78, 1.83, 17.13], [0.86, 3.06, 17.13], [0.86, 6.72, 17.13], [2.57, 6.26, 17.19], [-0.84, 3.52, 17.19], [4.02, 1.28, 17.36], [-2.29, 8.51, 17.36], [1.17, 1.36, 17.5], [0.56, 8.42, 17.5], [7.05, 3.83, 18.02], [5.05, 5.95, 18.02], [3.46, 4.89, 18.19], [5.19, 0.0, 18.19], [0.0, 0.0, 18.19], [-1.73, 4.89, 18.19], [-0.14, 5.95, 18.36], [1.87, 3.83, 18.36], [5.75, 8.42, 18.88], [6.35, 1.36, 18.88], [2.9, 8.51, 19.02], [9.21, 1.28, 19.02], [4.35, 3.52, 19.19], [7.75, 6.26, 19.19], [2.59, 1.83, 19.25], [-0.86, 7.95, 19.25], [6.05, 6.72, 19.25], [6.05, 3.06, 19.25], [-2.29, 9.7, 19.71], [4.02, 0.08, 19.71], [-1.26, 4.11, 19.88], [2.99, 5.67, 19.88], [4.32, 9.78, 20.31], [0.86, 4.89, 20.31], [-0.86, 2.45, 20.31], [2.59, 7.34, 20.31], [0.84, 2.62, 20.74], [0.89, 7.16, 20.74], [6.45, 3.52, 20.91], [5.65, 6.26, 20.91], [7.78, 5.5, 21.37], [4.32, 4.28, 21.37], [4.32, 0.61, 21.37], [-2.59, 9.17, 21.37], [-1.59, 7.72, 21.43], [3.32, 2.06, 21.43], [3.6, 8.01, 21.59], [8.51, 1.77, 21.59], [6.02, 0.89, 21.74], [6.08, 8.89, 21.74], [2.2, 4.3, 22.26], [-0.47, 5.48, 22.26], [0.0, 7.34, 22.43], [5.19, 7.34, 22.43], [1.73, 2.45, 22.43], [6.92, 2.45, 22.43], [1.26, 0.59, 22.59], [0.47, 9.19, 22.59], [7.8, 4.0, 23.12], [4.29, 5.79, 23.13], [6.78, 6.67, 23.27], [5.32, 3.13, 23.25], [1.61, 6.98, 23.44], [0.13, 2.81, 23.44], [2.6, 9.15, 23.46], [9.53, 0.62, 23.52], [-0.86, 4.27, 23.47], [2.59, 5.51, 23.49], [7.4, 1.38, 23.94], [4.72, 8.4, 23.95], [2.61, 2.27, 24.11], [-0.9, 7.53, 24.1], [6.03, 4.88, 24.57], [-0.87, 9.78, 24.5], [4.3, 2.49, 24.54], [-2.58, 7.34, 24.55], [4.7, 0.79, 24.87], [-2.92, 9.01, 25.05], [2.31, 4.98, 25.14], [-0.57, 4.87, 25.08], [0.93, 3.12, 25.64], [0.88, 6.69, 25.67], [4.34, 7.9, 25.59], [7.77, 1.86, 25.6], [9.47, 1.36, 25.76], [2.65, 8.42, 25.74], [7.43, 6.18, 25.83], [4.66, 3.59, 25.87], [4.59, 6.23, 26.05], [7.46, 3.53, 26.03], [0.15, 8.73, 26.53], [1.69, 1.04, 26.56], [0.16, 0.03, 26.76], [8.62, 4.92, 26.62], [3.39, 4.92, 26.82], [5.11, 0.07, 26.46], [6.72, 0.97, 26.72], [5.48, 8.65, 26.73], [2.41, 3.47, 27.3], [-0.71, 6.31, 27.26], [-0.44, 3.78, 27.3], [2.12, 6.09, 27.56], [-2.54, 8.48, 28.03], [4.38, 1.16, 27.71], [6.08, 6.6, 27.73], [5.94, 3.01, 27.85], [2.74, 1.84, 27.76], [-0.87, 7.97, 27.8], [4.58, 4.81, 28.37], [7.48, 4.99, 28.29], [-0.32, 1.0, 28.45], [4.52, 9.76, 28.33], [9.38, 2.7, 28.5], [7.78, 2.17, 28.85], [1.83, 0.66, 48.5], [1.53, 8.21, 48.5], [9.35, 0.6, 47.95], [4.0, 0.38, 47.8], [0.56, 6.5, 47.62], [-2.91, 8.95, 47.63], [0.35, 2.54, 47.92], [5.42, 2.38, 47.46], [2.41, 2.8, 46.61], [-0.09, 4.57, 46.61], [-2.65, 9.77, 45.74], [8.15, 2.13, 45.74], [3.75, 0.01, 45.55], [1.98, 4.85, 45.01], [2.19, 8.8, 44.88], [2.17, 1.47, 44.87], [-1.09, 7.84, 44.7], [0.6, 2.9, 44.19], [3.67, 2.53, 43.68], [6.16, 0.78, 43.68], [1.94, 0.13, 43.13], [1.03, 8.14, 43.11], [9.26, 0.47, 42.65], [4.09, 0.49, 42.1], [0.44, 6.35, 41.98], [-3.01, 8.79, 41.99], [0.26, 2.43, 41.88], [5.47, 2.45, 41.31], [2.41, 2.78, 40.84], [-0.14, 4.55, 40.86], [0.68, 0.33, 40.27], [8.5, 2.11, 40.25], [3.74, 0.0, 39.8], [1.99, 4.87, 39.23], [2.17, 8.79, 39.13], [2.17, 1.46, 39.13], [-1.1, 7.82, 39.02], [0.61, 2.92, 38.46], [3.67, 2.57, 37.98], [6.22, 0.8, 38.0], [1.94, 0.13, 37.41], [1.03, 8.14, 37.4], [9.26, 0.47, 36.94], [4.09, 0.49, 36.38], [0.44, 6.35, 36.27], [-3.01, 8.79, 36.27], [0.26, 2.43, 36.16], [5.47, 2.45, 35.6], [2.41, 2.78, 35.12], [-0.14, 4.55, 35.15], [0.65, 0.32, 34.56], [8.54, 2.09, 34.62], [0.25, 9.76, 34.11], [1.94, 4.84, 33.43], [2.13, 8.83, 33.48], [2.21, 1.36, 33.51], [-1.03, 7.67, 33.09], [0.52, 2.85, 33.03], [3.25, 2.84, 32.23], [6.12, 0.88, 32.51], [1.81, 0.05, 31.6], [1.18, 8.07, 31.78], [9.22, 0.53, 31.19], [4.11, 0.12, 30.33], [0.63, 5.53, 28.89], [7.07, 8.86, 30.35], [0.8, 2.31, 30.88], [5.44, 2.47, 30.08], [2.63, 1.97, 29.52], [-0.55, 3.81, 29.83], [5.29, 5.55, 48.5], [8.45, 3.32, 48.5], [2.43, 5.49, 47.95], [7.46, 5.27, 47.8], [7.48, 1.61, 47.62], [4.01, 4.06, 47.63], [3.8, 7.43, 47.92], [-1.5, 7.27, 47.46], [5.86, 7.69, 46.61], [3.37, 9.46, 46.61], [4.27, 4.88, 45.74], [1.24, 7.02, 45.74], [7.21, 4.9, 45.55], [5.44, 9.74, 45.01], [-1.27, 3.91, 44.88], [5.63, 6.36, 44.87], [5.82, 2.95, 44.7], [4.06, 7.79, 44.19], [7.13, 7.42, 43.68], [-0.76, 5.68, 43.68], [5.4, 5.02, 43.13], [7.95, 3.25, 43.11], [2.34, 5.36, 42.65], [7.55, 5.38, 42.1], [7.36, 1.46, 41.98], [3.9, 3.9, 41.99], [3.72, 7.32, 41.88], [-1.45, 7.34, 41.31], [5.87, 7.67, 40.84], [3.31, 9.44, 40.86], [4.14, 5.22, 40.27], [1.58, 7.0, 40.25], [7.2, 4.89, 39.8], [5.45, 9.76, 39.23], [-1.28, 3.9, 39.13], [5.63, 6.35, 39.13], [5.82, 2.93, 39.02], [4.07, 7.81, 38.46], [7.13, 7.46, 37.98], [-0.7, 5.69, 38.0], [5.4, 5.02, 37.41], [7.95, 3.25, 37.4], [2.34, 5.36, 36.94], [7.55, 5.38, 36.38], [7.36, 1.46, 36.27], [3.9, 3.9, 36.27], [3.72, 7.32, 36.16], [-1.45, 7.34, 35.6], [5.87, 7.67, 35.12], [3.31, 9.44, 35.15], [4.14, 5.15, 34.45], [1.6, 6.96, 34.54], [7.1, 4.94, 34.09], [8.89, 0.02, 33.59], [-1.39, 3.89, 33.52], [5.61, 6.37, 33.31], [5.52, 3.04, 33.29], [4.05, 7.82, 32.75], [7.16, 7.36, 31.88], [-0.88, 5.56, 32.25], [5.15, 5.11, 31.58], [7.65, 3.23, 31.95], [2.08, 5.11, 30.57], [7.66, 5.12, 30.71], [7.2, 1.5, 30.85], [3.87, 3.85, 30.31], [3.29, 7.24, 30.62], [-0.03, 7.75, 29.32], [5.38, 7.86, 29.43], [2.95, 9.43, 29.77]], "largest_force_eV_per_A": 0.007}, "notes_on_the_results": {"warnings": ["Y₃Al₅O₁₂'s bare levels, and so the dipole, are those of its partly filled plane, and may be far from a real surface's. So may the line-up, where the crystals hardly bond.", "The joined cell has rearranged, moving an atom of Lu in LaLuO₃ by 1.9 Å, and another search could end elsewhere.", "Alone, the slab of Y₃Al₅O₁₂ has rearranged, moving an atom of O by 2.8 Å. Its bare levels are that slab's, and the work is measured against it.", "The method joins the film to the table's slab again only where under 0.5 J/m² of work is left, so this joined cell is the search's own, and may not be the lowest. A lower one would have a higher work, and could have another line-up and dipole.", "The comparison with measurements had each search's own bare slabs and joined cell, so it doesn't test a work that is found this way.", "The comparison with measurements had no search of the whole zone, and took every spin–orbit shift from r²SCAN, so it doesn't test how the edges of LaLuO₃ are found here."], "why_null": "Values of lattice_lengths_A and fit that aren't known to be sound are left out."}, "run_times": ["structure search with the learned potential PET-MAD and D3 (340 atoms): 1,004 s on 16 vCPUs (Intel Xeon).", "r²SCAN+rVV10 potentials and edges of a bulk crystal in our DFT code (80 atoms): 13 s on 16 vCPUs (AMD EPYC).", "HSE06 band edges of a bulk crystal in our DFT code (80 atoms): 28 s on 60 vCPUs (AMD EPYC).", "r²SCAN+rVV10 potentials and edges of a bulk crystal in our DFT code (20 atoms): 13 s on 16 vCPUs (AMD EPYC).", "HSE06 band edges of a bulk crystal in our DFT code (20 atoms): 108 s on 60 vCPUs (AMD EPYC).", "r²SCAN+rVV10 relaxation of a slab in our DFT code, 3 runs (140 to 340 atoms): 1,284 to 14,056 s each on 16 vCPUs (Intel Xeon).", "r²SCAN+rVV10 single point of a slab in our DFT code, 2 runs (140 to 340 atoms): 479 to 4,744 s each on 16 vCPUs (Intel Xeon).", "r²SCAN+rVV10 relaxation of a slab in our DFT code (200 atoms): 166 s on 16 vCPUs (Intel Xeon).", "r²SCAN+rVV10 single point of a slab in our DFT code (200 atoms): 141 s on 16 vCPUs (Intel Xeon).", "r²SCAN+rVV10 single point of the table's slab in our DFT code (200 atoms): 101 s on 16 vCPUs (AMD EPYC).", "HSE06 band edges of Y₃Al₅O₁₂, at listed points and over the zone, in our DFT code (80 atoms): 61 s on 16 vCPUs (AMD EPYC).", "HSE06 band edges of LaLuO₃, at listed points and over the zone, in our DFT code (20 atoms): 20 s on 16 vCPUs (AMD EPYC)."]}